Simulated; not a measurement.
{"subject": "Diffusion of N along the Σ5 (210)[001] symmetric tilt boundary of Ir (fcc)", "series": ["Solutes and the host's own atoms diffusing along the Σ5 (210)[001] symmetric tilt boundary of Ir (fcc), in which the moving element changes", "Diffusion of N along grain boundaries of Ir (fcc), in which the boundary changes", "Diffusion of N along the Σ5 (210)[001] symmetric tilt boundary of metals, in which the host changes"], "method": "Plane-wave PAW r²SCAN, at a cutoff of 570 eV, with no spin–orbit coupling, zero-point energy, tunnelling or entropy. The periodic cell has 150 sites and one defect, 8.6 Å from its images. Its size is fixed, as are the atoms at its second boundary, 13.3 Å away. The perfect crystal's cell has 108 sites, and meshes that are about as dense. A learned potential proposed the defect's forms and the hops between them, some of several atoms at once, within about 4.5 Å of the boundary. An optimiser of ours then relaxed on r²SCAN's forces the forms that might be lowest, and the forms and saddles of the lowest routes, aiming at 0.03 eV/Å, on 5 k-points and with a Gaussian smearing of 0.25 eV. Those runs had no spin. Hops in which atoms pass from site to site in a ring round the cell were left out. Each relaxed hop was traced from end to end, in steps that move no atom by more than about 1 Å, so a short one may have no points but its ends and its top. No frequencies were calculated. Each energy is a single point on 25 k-points, with a search for lower electronic states, extrapolated from a smearing of 0.15 eV. There the program solves a few k-points and interpolates to the rest, and the search's trials take a coarser mesh. The other methods are such single points on r²SCAN's deciding structures, on 25 k-points, scaled to their own volume of Ir: PBEsol (480 eV, lengths × 0.9959) and RPBE (480 eV, lengths × 1.011). Lengths, charges and moments are r²SCAN's. A route is a chain of hops that carries N on without end, at least partly along the named direction, and its migration barrier is its highest point over that defect's lowest form. Each activation energy counts from the lowest state in its own cell, so where the boundary binds the mover it can have a higher one than the crystal and still carry more. An activation energy adds the cost of forming that defect from the lowest state of N in the same cell, with the host's atoms taken from or given to the perfect crystal. N was made to travel only as an interstitial.", "known_errors": "In random cases without a gap, a second search, twice as hard and on another potential, changed the easiest direction's value by 0.03 eV on average (2% of the mean value), and by over 0.1 eV in 4 of 32, and the other direction's by 0.02 eV on average (1% of the mean value), and by over 0.1 eV in 3 of 32. In tests, mostly of metals' grain boundaries, a new search in a cell of about twice the area changed the easiest direction's value by 0.15 eV on average (8% of the mean value), and by over 0.1 eV in 7 of 12, and the other direction's by 0.13 eV on average (6% of the mean value), and by over 0.1 eV in 3 of 11. One ordered boundary or interface at 0 K isn't a real one, which is more disordered and has many routes.", "lab_check": "This sort missed its lab check, of activation energies in metals. Differences between guests in one metal were off by 0.41 eV, or 148% of their measured size. Differences between metals' self-diffusion were off by 0.50 eV, or 54% of their measured size. Most guests' measurements are of the triple product, which includes segregation, and were compared with the route's top over the guest in the perfect crystal. The median of three of our higher-energy boundaries stood for a polycrystal. Each was taken in its easiest direction, though a real polycrystal needs the harder ones too.", "clean_boundary": {"method": "r²SCAN", "crystal": "fcc", "sigma": 5, "disorientation_deg": 36.87, "energy_J_m2": 1.634, "excess_volume_A": 0.4, "work_of_separation_J_m2": 5.07, "roomiest_hole_radius_A": 2.25, "roomiest_hole_radius_in_the_bulk_A": 1.92, "repeat_in_coincidence_cells": 1, "found_by": "A search of 5,099 trials on interatomic potentials, ranked by the learned PET-MAD, varied the grains' slide, the boundary's number of atoms and its repeat, at the crystal's composition. r²SCAN relaxed the lowest candidates, and this is the lowest of those that ended soundly, or the simplest that ties with it."}, "in_the_perfect_crystal": [{"defect": "N on a site", "searched": {"PET-MAD": {"starts": 5, "forms": 1}, "r²SCAN": {"forms": 1}}, "forms": [{"form": "A", "N": {"neighbours_A": {"Ir": [1.96, 1.96, 1.96]}, "next_atom_beyond_those_A": 2.94, "Voronoi_volume_A3": 13.2, "from_the_nearest_Ir_site_A": 1.08, "Bader_charge_e": -0.76}, "over_the_lowest_form_eV": {"r²SCAN": 0.0}}], "lowest_form_over_the_lowest_state_of_N_here_eV": {"r²SCAN": 0.93, "PBEsol": 0.96, "RPBE": 0.81}}, {"defect": "N as an interstitial", "searched": {"PET-MAD": {"starts": 23, "forms": 2, "paths": 8}, "r²SCAN": {"forms": 2, "paths": 1}}, "forms": [{"form": "A", "N": {"neighbours_A": {"Ir": [1.9, 1.9, 1.9, 1.9]}, "next_atom_beyond_those_A": 3.2, "Voronoi_volume_A3": 10.3, "Bader_charge_e": -0.93}, "over_the_lowest_form_eV": {"r²SCAN": 0.0}}, {"form": "B", "N": {"neighbours_A": {"Ir": [2.04, 2.04, 2.04, 2.04, 2.04, 2.04]}, "next_atom_beyond_those_A": 3.37, "Voronoi_volume_A3": 8.5, "Bader_charge_e": -1.0}, "over_the_lowest_form_eV": {"r²SCAN": 1.35}}], "lowest_form_over_the_lowest_state_of_N_here_eV": {"r²SCAN": 0.0, "PBEsol": 0.0, "RPBE": 0.0}, "main_hops": [{"hop": 1, "between_forms": ["A", "B"], "atoms_that_move_A": [["N", 1.67]], "N_at_the_top": {"neighbours_A": {"Ir": [1.84, 1.84, 1.89]}, "next_atom_beyond_those_A": 2.37, "Voronoi_volume_A3": 9.4, "Bader_charge_e": -0.89}, "top_over_its_two_ends_eV": {"r²SCAN": [2.26, 0.91]}, "top_over_the_lowest_form_eV": {"r²SCAN": 2.26}}], "lowest_route_in_any_direction": {"hops_in_a_repeat": 2, "repeat_A": 2.72, "highest_hop": 1, "migration_barrier_eV": {"r²SCAN": 2.26, "PBEsol": 2.1, "RPBE": 2.01}}}], "at_the_boundary": [{"defect": "N on a site", "searched": {"PET-MAD": {"starts": 26, "forms": 11}, "r²SCAN": {"forms": 2}}, "forms": [{"form": "A", "N": {"height_A": 0.96, "neighbours_A": {"Ir": [1.96, 1.99, 2.06, 2.07]}, "next_atom_beyond_those_A": 3.04, "Voronoi_volume_A3": 12.8, "from_the_nearest_Ir_site_A": 1.17, "Bader_charge_e": -0.86}, "over_the_lowest_form_eV": {"r²SCAN": 0.0}}, {"form": "B", "N": {"height_A": 0.89, "neighbours_A": {"Ir": [1.96, 1.99, 2.06, 2.07]}, "next_atom_beyond_those_A": 3.04, "Voronoi_volume_A3": 12.8, "from_the_nearest_Ir_site_A": 1.14, "Bader_charge_e": -0.86}, "over_the_lowest_form_eV": {"r²SCAN": 0.03}}], "lowest_form_over_the_lowest_state_of_N_here_eV": {"r²SCAN": 0.42, "PBEsol": 0.52, "RPBE": 0.35}}, {"defect": "N as an interstitial", "searched": {"PET-MAD": {"starts": 70, "forms": 28, "paths": 674}, "r²SCAN": {"forms": 14, "paths": 10, "further_tops_looked_at": 31}}, "forms": [{"form": "A", "N": {"height_A": 0.03, "neighbours_A": {"Ir": [1.95, 2.07, 2.07, 2.18, 2.2]}, "next_atom_beyond_those_A": 3.13, "Voronoi_volume_A3": 11.4, "Bader_charge_e": -0.92}, "over_the_lowest_form_eV": {"r²SCAN": 0.0}}, {"form": "B", "N": {"height_A": 0.03, "neighbours_A": {"Ir": [1.82, 1.85, 1.85]}, "next_atom_beyond_those_A": 2.97, "Voronoi_volume_A3": 12.0, "Bader_charge_e": -0.81}, "over_the_lowest_form_eV": {"r²SCAN": 0.47}}, {"form": "C", "N": {"height_A": 0.18, "neighbours_A": {"Ir": [1.95, 2.08, 2.08, 2.09, 2.12, 2.6]}, "next_atom_beyond_those_A": 3.28, "Voronoi_volume_A3": 10.5, "Bader_charge_e": -0.91}, "over_the_lowest_form_eV": {"r²SCAN": 0.53}}, {"form": "D", "N": {"height_A": 0.23, "neighbours_A": {"Ir": [1.96, 2.08, 2.08, 2.1, 2.12, 2.58]}, "next_atom_beyond_those_A": 3.28, "Voronoi_volume_A3": 10.5, "Bader_charge_e": -0.91}, "over_the_lowest_form_eV": {"r²SCAN": 0.57}}], "lowest_form_over_the_lowest_state_of_N_here_eV": {"r²SCAN": 0.0, "PBEsol": 0.0, "RPBE": 0.0}, "main_hops": [{"hop": 1, "between_forms": ["A", "A"], "atoms_that_move_A": [["N", 2.06]], "N_at_the_top": {"height_A": 0.02, "neighbours_A": {"Ir": [1.83, 1.88, 1.88]}, "next_atom_beyond_those_A": 2.81, "Voronoi_volume_A3": 12.2, "Bader_charge_e": -0.86}, "top_over_its_two_ends_eV": {"r²SCAN": [0.61, 0.61]}, "top_over_the_lowest_form_eV": {"r²SCAN": 0.61}}, {"hop": 2, "between_forms": ["A", "C"], "atoms_that_move_A": [["N", 1.32]], "N_at_the_top": {"height_A": 0.03, "neighbours_A": {"Ir": [1.92, 1.92, 1.96]}, "next_atom_beyond_those_A": 2.37, "Voronoi_volume_A3": 11.1, "Bader_charge_e": -0.84}, "top_over_its_two_ends_eV": {"r²SCAN": [0.68, 0.15]}, "top_over_the_lowest_form_eV": {"r²SCAN": 0.68}}, {"hop": 3, "between_forms": ["D", "A"], "atoms_that_move_A": [["N", 1.32]], "N_at_the_top": {"height_A": 0.03, "neighbours_A": {"Ir": [1.92, 1.92, 1.96]}, "next_atom_beyond_those_A": 2.37, "Voronoi_volume_A3": 11.1, "Bader_charge_e": -0.84}, "top_over_its_two_ends_eV": {"r²SCAN": [0.11, 0.68]}, "top_over_the_lowest_form_eV": {"r²SCAN": 0.68}}, {"hop": 4, "between_forms": ["B", "D"], "atoms_that_move_A": [["N", 1.76]], "N_at_the_top": {"height_A": 0.31, "neighbours_A": {"Ir": [1.94, 1.95, 2.03, 2.05]}, "next_atom_beyond_those_A": 2.41, "Voronoi_volume_A3": 10.4, "Bader_charge_e": -0.93}, "top_over_its_two_ends_eV": {"r²SCAN": [0.39, 0.29]}, "top_over_the_lowest_form_eV": {"r²SCAN": 0.86}}, {"hop": 5, "between_forms": ["A", "B"], "atoms_that_move_A": [["N", 1.98]], "N_at_the_top": {"height_A": 0.03, "neighbours_A": {"Ir": [2.1, 2.11, 2.11, 2.12, 2.35, 2.51]}, "next_atom_beyond_those_A": 2.89, "Voronoi_volume_A3": 10.7, "Bader_charge_e": -0.9}, "top_over_its_two_ends_eV": {"r²SCAN": [1.26, 0.79]}, "top_over_the_lowest_form_eV": {"r²SCAN": 1.26}}], "lowest_route_along_[001]": {"hops_in_a_repeat": 3, "repeat_A": {"[001]": 3.84, "[1-20]": 0.0}, "highest_hop": 2, "migration_barrier_eV": {"r²SCAN": 0.68, "PBEsol": 0.6, "RPBE": 0.53}}, "lowest_route_along_[1-20]": {"hops_in_a_repeat": 3, "repeat_A": {"[001]": 1.92, "[1-20]": 4.3}, "highest_hop": 5, "migration_barrier_eV": {"r²SCAN": 1.26, "PBEsol": 1.11, "RPBE": 1.12}}}], "result": {"in the perfect crystal": {"carried_in_r²SCAN_by": "N as an interstitial", "activation_energy_eV": {"r²SCAN": 2.26, "PBEsol": 2.1, "RPBE": 2.01}}, "along [001]": {"carried_in_r²SCAN_by": "N as an interstitial", "activation_energy_eV": {"r²SCAN": 0.68, "PBEsol": 0.6, "RPBE": 0.53}}, "along [1-20]": {"carried_in_r²SCAN_by": "N as an interstitial", "activation_energy_eV": {"r²SCAN": 1.26, "PBEsol": 1.11, "RPBE": 1.12}}, "segregation_energy_eV_negative_if_bound": {"r²SCAN": -1.22, "PBEsol": -1.41, "RPBE": -1.12}, "easiest_top_over_the_lowest_state_in_the_perfect_crystal_eV": {"r²SCAN": -0.54, "PBEsol": -0.82, "RPBE": -0.59}, "easiest_direction_less_the_perfect_crystal_eV": {"r²SCAN": -1.59, "PBEsol": -1.51, "RPBE": -1.47}, "agreement": "The methods agree on the sign. In r²SCAN, PBEsol and RPBE the activation energy is lower along the boundary. They span 0.12 eV, or 8% of the largest.", "with_the_segregation_energy_counted": {"about": "That difference plus the segregation energy is the change in the activation energy of the flux of N, while it's dilute and in equilibrium with the perfect crystal. A strongly bound one soon fills its sites, and then gains less.", "easiest_direction_less_the_perfect_crystal_eV": {"r²SCAN": -2.81, "PBEsol": -2.92, "RPBE": -2.6}, "agreement": "The methods agree on the sign. In r²SCAN, PBEsol and RPBE that flux has a lower activation energy along the boundary. They span 0.32 eV, or 11% of the largest."}, "log10_rates": {"about": "The common logarithm of (kT/h) exp(−E/kT), per second, with that activation energy as E. The prefactor is assumed, and entropies and correlation are left out, so it may be off by a few powers of ten.", "at_100_C": {"easiest direction": {"r²SCAN": 3.7, "PBEsol": 4.8, "RPBE": 5.7, "spread": 2.0}, "perfect crystal": {"r²SCAN": -17.6, "PBEsol": -15.5, "RPBE": -14.3, "spread": 3.3}}, "at_400_C": {"easiest direction": {"r²SCAN": 8.1, "PBEsol": 8.7, "RPBE": 9.2, "spread": 1.1}, "perfect crystal": {"r²SCAN": -3.8, "PBEsol": -2.6, "RPBE": -1.9, "spread": 1.9}}}}, "structures": {"of": "N as an interstitial, at the boundary, relaxed in r²SCAN", "cell_A": [[9.6125, 4.2988, 0.0], [0.0, 8.5976, 0.0], [0.0, 0.0, 26.6006]], "boundary_at_z_A": 13.3, "symbols": "Ir Ir Ir Ir Ir Ir Ir Ir Ir Ir Ir Ir Ir Ir Ir Ir Ir Ir Ir Ir Ir Ir Ir Ir Ir Ir Ir Ir Ir Ir Ir Ir Ir Ir Ir Ir Ir Ir Ir Ir Ir Ir Ir Ir Ir Ir Ir Ir Ir Ir Ir Ir Ir Ir Ir Ir Ir Ir Ir Ir Ir Ir Ir Ir Ir Ir Ir Ir Ir Ir Ir Ir Ir Ir Ir Ir Ir Ir Ir Ir Ir Ir Ir Ir Ir Ir Ir Ir Ir Ir Ir Ir Ir Ir Ir Ir Ir Ir Ir Ir Ir Ir Ir Ir Ir Ir Ir Ir Ir Ir Ir Ir Ir Ir Ir Ir Ir Ir Ir Ir Ir Ir Ir Ir Ir Ir Ir Ir Ir Ir Ir Ir Ir Ir Ir Ir Ir Ir Ir Ir Ir Ir Ir Ir Ir Ir Ir Ir Ir Ir N", "lowest_form_A": [[3.84, 0.48, 1.17], [3.84, 3.02, 1.84], [3.84, 3.0, 24.7], [3.84, 0.45, 25.37], [1.92, 2.21, 26.58], [5.77, 4.78, 1.17], [5.77, 7.32, 1.84], [5.77, 7.3, 24.7], [5.77, 4.75, 25.37], [3.84, 6.51, 26.58], [7.69, 9.08, 1.17], [7.69, 11.62, 1.84], [7.69, 11.59, 24.7], [7.69, 9.05, 25.37], [5.77, 10.81, 26.58], [9.61, 4.78, 1.17], [9.61, 7.32, 1.84], [9.61, 7.3, 24.7], [9.61, 4.75, 25.37], [7.69, 6.51, 26.58], [11.54, 9.08, 1.17], [11.54, 11.62, 1.84], [11.54, 11.59, 24.7], [11.54, 9.05, 25.37], [9.61, 10.81, 26.58], [1.92, 1.3, 2.75], [1.92, 3.86, 3.64], [3.84, 2.15, 4.45], [1.92, 0.43, 5.32], [1.92, 3.02, 6.21], [3.84, 1.31, 7.0], [3.84, 3.89, 7.91], [1.92, 2.16, 8.79], [3.84, 0.46, 9.59], [3.84, 3.03, 10.48], [1.99, 1.28, 11.46], [1.94, 3.88, 12.06], [3.93, 2.12, 13.28], [1.94, 3.86, 14.48], [1.99, 1.26, 15.08], [3.84, 3.01, 16.06], [3.84, 0.44, 16.94], [1.92, 2.13, 17.75], [3.85, 3.87, 18.64], [3.84, 1.28, 19.53], [1.92, 2.99, 20.32], [1.92, 0.41, 21.22], [3.85, 2.13, 22.09], [1.92, 3.83, 22.9], [1.92, 1.27, 23.79], [3.84, 5.6, 2.74], [3.84, 8.16, 3.64], [5.77, 6.46, 4.45], [3.85, 4.73, 5.32], [3.84, 7.31, 6.22], [5.77, 5.61, 7.0], [5.76, 8.19, 7.9], [3.84, 6.46, 8.77], [5.76, 4.76, 9.59], [5.77, 7.32, 10.46], [3.86, 5.6, 11.39], [3.88, 8.12, 12.07], [5.78, 6.38, 13.28], [3.88, 8.1, 14.47], [3.87, 5.58, 15.16], [5.78, 7.3, 16.08], [5.77, 4.73, 16.95], [3.84, 6.44, 17.77], [5.76, 8.16, 18.64], [5.77, 5.58, 19.54], [3.85, 7.29, 20.32], [3.85, 4.7, 21.22], [5.77, 6.43, 22.09], [3.84, 8.13, 22.9], [3.85, 5.58, 23.79], [5.77, 9.9, 2.74], [5.77, 12.46, 3.64], [7.69, 10.75, 4.45], [5.77, 9.03, 5.32], [5.77, 11.61, 6.22], [7.69, 9.9, 7.0], [7.69, 12.48, 7.91], [5.76, 10.76, 8.77], [7.69, 9.06, 9.58], [7.69, 11.62, 10.48], [5.76, 9.91, 11.39], [5.77, 12.44, 12.06], [7.71, 10.72, 13.27], [5.78, 12.42, 14.48], [5.76, 9.89, 15.15], [7.69, 11.6, 16.07], [7.69, 9.04, 16.96], [5.76, 10.73, 17.77], [7.69, 12.46, 18.63], [7.69, 9.88, 19.54], [5.77, 11.59, 20.32], [5.77, 9.01, 21.22], [7.69, 10.73, 22.1], [5.77, 12.43, 22.9], [5.77, 9.87, 23.8], [7.69, 5.6, 2.75], [7.69, 8.16, 3.64], [9.61, 6.45, 4.45], [7.69, 4.73, 5.32], [7.69, 7.31, 6.22], [9.62, 5.61, 7.01], [9.62, 8.19, 7.9], [7.7, 6.46, 8.78], [9.61, 4.76, 9.6], [9.61, 7.33, 10.49], [7.68, 5.6, 11.37], [7.64, 8.18, 12.04], [9.48, 6.81, 13.26], [7.64, 8.16, 14.5], [7.69, 5.58, 15.16], [9.61, 7.31, 16.05], [9.61, 4.74, 16.94], [7.7, 6.44, 17.76], [9.62, 8.16, 18.64], [9.62, 5.58, 19.53], [7.69, 7.29, 20.32], [7.69, 4.71, 21.22], [9.61, 6.43, 22.09], [7.69, 8.13, 22.9], [7.69, 5.58, 23.79], [9.61, 9.9, 2.74], [9.61, 12.46, 3.64], [11.54, 10.76, 4.45], [9.61, 9.03, 5.32], [9.61, 11.61, 6.22], [11.53, 9.9, 7.0], [11.53, 12.49, 7.91], [9.62, 10.76, 8.78], [11.53, 9.06, 9.58], [11.55, 11.6, 10.48], [9.61, 9.88, 11.37], [9.58, 12.38, 12.05], [11.56, 10.65, 13.28], [9.59, 12.35, 14.49], [9.62, 9.86, 15.18], [11.55, 11.58, 16.07], [11.54, 9.04, 16.96], [9.62, 10.73, 17.77], [11.54, 12.46, 18.63], [11.53, 9.88, 19.54], [9.62, 11.59, 20.32], [9.61, 9.01, 21.22], [11.54, 10.73, 22.1], [9.61, 12.43, 22.9], [9.61, 9.87, 23.79], [1.03, 0.95, 13.27]], "top_of_the_easiest_route_A": [[3.84, 0.48, 1.17], [3.84, 3.02, 1.84], [3.84, 3.0, 24.7], [3.84, 0.45, 25.37], [1.92, 2.21, 26.58], [5.77, 4.78, 1.17], [5.77, 7.32, 1.84], [5.77, 7.3, 24.7], [5.77, 4.75, 25.37], [3.84, 6.51, 26.58], [7.69, 9.08, 1.17], [7.69, 11.62, 1.84], [7.69, 11.59, 24.7], [7.69, 9.05, 25.37], [5.77, 10.81, 26.58], [9.61, 4.78, 1.17], [9.61, 7.32, 1.84], [9.61, 7.3, 24.7], [9.61, 4.75, 25.37], [7.69, 6.51, 26.58], [11.54, 9.08, 1.17], [11.54, 11.62, 1.84], [11.54, 11.59, 24.7], [11.54, 9.05, 25.37], [9.61, 10.81, 26.58], [1.92, 1.3, 2.74], [1.92, 3.86, 3.63], [3.84, 2.15, 4.45], [1.92, 0.43, 5.32], [1.92, 3.02, 6.2], [3.84, 1.31, 7.0], [3.84, 3.89, 7.89], [1.92, 2.16, 8.78], [3.84, 0.46, 9.59], [3.84, 3.04, 10.45], [1.96, 1.25, 11.38], [1.93, 3.91, 12.05], [3.88, 2.19, 13.26], [1.93, 3.89, 14.49], [1.96, 1.23, 15.17], [3.85, 3.02, 16.09], [3.84, 0.44, 16.95], [1.92, 2.13, 17.76], [3.84, 3.87, 18.65], [3.84, 1.28, 19.54], [1.92, 2.99, 20.34], [1.92, 0.41, 21.22], [3.85, 2.13, 22.09], [1.92, 3.83, 22.9], [1.92, 1.27, 23.79], [3.85, 5.6, 2.74], [3.84, 8.16, 3.64], [5.77, 6.46, 4.45], [3.85, 4.73, 5.31], [3.84, 7.31, 6.22], [5.77, 5.61, 7.0], [5.76, 8.19, 7.9], [3.84, 6.46, 8.77], [5.76, 4.76, 9.59], [5.78, 7.32, 10.46], [3.86, 5.6, 11.38], [3.89, 8.11, 12.07], [5.77, 6.37, 13.27], [3.89, 8.08, 14.47], [3.86, 5.58, 15.16], [5.78, 7.3, 16.08], [5.77, 4.74, 16.95], [3.85, 6.44, 17.77], [5.77, 8.17, 18.64], [5.77, 5.58, 19.54], [3.85, 7.29, 20.32], [3.85, 4.71, 21.22], [5.77, 6.43, 22.09], [3.85, 8.13, 22.9], [3.85, 5.58, 23.8], [5.77, 9.9, 2.74], [5.77, 12.46, 3.64], [7.69, 10.75, 4.44], [5.77, 9.03, 5.32], [5.77, 11.61, 6.22], [7.69, 9.91, 7.0], [7.69, 12.49, 7.9], [5.77, 10.76, 8.77], [7.69, 9.06, 9.59], [7.67, 11.62, 10.46], [5.76, 9.89, 11.39], [5.76, 12.43, 12.06], [7.69, 10.68, 13.27], [5.77, 12.41, 14.48], [5.77, 9.87, 15.15], [7.67, 11.6, 16.08], [7.69, 9.04, 16.95], [5.77, 10.73, 17.77], [7.7, 12.47, 18.64], [7.69, 9.88, 19.54], [5.77, 11.59, 20.32], [5.77, 9.01, 21.22], [7.69, 10.73, 22.1], [5.77, 12.43, 22.9], [5.77, 9.87, 23.8], [7.69, 5.6, 2.74], [7.69, 8.16, 3.64], [9.61, 6.46, 4.45], [7.69, 4.73, 5.32], [7.69, 7.31, 6.22], [9.62, 5.6, 7.0], [9.62, 8.19, 7.89], [7.69, 6.46, 8.77], [9.62, 4.76, 9.59], [9.61, 7.34, 10.46], [7.67, 5.59, 11.38], [7.67, 8.15, 12.05], [9.52, 6.53, 13.26], [7.67, 8.12, 14.48], [7.68, 5.57, 15.16], [9.61, 7.32, 16.08], [9.62, 4.73, 16.95], [7.7, 6.44, 17.77], [9.62, 8.17, 18.65], [9.62, 5.58, 19.54], [7.69, 7.29, 20.32], [7.69, 4.71, 21.22], [9.61, 6.43, 22.1], [7.69, 8.13, 22.9], [7.69, 5.58, 23.8], [9.61, 9.9, 2.74], [9.61, 12.46, 3.64], [11.53, 10.75, 4.44], [9.61, 9.03, 5.32], [9.61, 11.61, 6.22], [11.53, 9.9, 6.99], [11.53, 12.48, 7.9], [9.61, 10.76, 8.77], [11.53, 9.06, 9.57], [11.54, 11.6, 10.49], [9.6, 9.89, 11.38], [9.56, 12.39, 12.06], [11.54, 10.66, 13.28], [9.57, 12.36, 14.48], [9.6, 9.87, 15.16], [11.54, 11.58, 16.05], [11.54, 9.04, 16.97], [9.61, 10.74, 17.77], [11.54, 12.46, 18.64], [11.54, 9.88, 19.55], [9.62, 11.59, 20.32], [9.61, 9.01, 21.22], [11.54, 10.73, 22.1], [9.61, 12.43, 22.9], [9.61, 9.88, 23.8], [1.66, 1.35, 13.27]]}, "run_times": ["search for forms and paths on the learned potential PET-MAD, 18 runs (108 to 151 atoms): 3 to 2,709 s each on 8 vCPUs (AMD EPYC, Intel Xeon).", "search for forms and paths on the learned potential PET-MAD (151 atoms): 5,800 s on 16 vCPUs (AMD EPYC).", "r²SCAN relaxations of forms, paths and saddles in the DFT code, 40 runs (150 to 151 atoms): 209 to 7,020 s each on 16 vCPUs (AMD EPYC, AMD EPYC 9755, Intel Xeon, Intel Xeon 6975P-C).", "r²SCAN single point, with a search for lower electronic states, in the DFT code, 15 runs (108 to 151 atoms): 39 to 82 s each on one H100.", "PBEsol stresses of the perfect crystal, for its lattice, in the DFT code (1 atoms): 5 s on 16 vCPUs (AMD EPYC).", "PBEsol single point, with a search for lower electronic states, in the DFT code, 9 runs (108 to 151 atoms): 26 to 34 s each on one H100.", "RPBE stresses of the perfect crystal, for its lattice, in the DFT code (1 atoms): 5 s on 16 vCPUs (AMD EPYC).", "RPBE single point, with a search for lower electronic states, in the DFT code, 9 runs (108 to 151 atoms): 23 to 35 s each on one H100.", "r²SCAN single point, with a search for lower electronic states, in the DFT code, 2 runs (108 to 150 atoms): 49 to 64 s each on one H200.", "r²SCAN relaxations of forms, paths and saddles in the DFT code, 4 runs (108 to 109 atoms): 293 to 2,140 s each on 8 vCPUs (AMD EPYC, Intel Xeon).", "PBEsol single point, with a search for lower electronic states, in the DFT code (108 atoms): 20 s on one H200.", "RPBE single point, with a search for lower electronic states, in the DFT code (108 atoms): 27 s on one H200."]}